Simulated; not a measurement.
{"subject": "Segregation of Re to the Σ11 (332)[1-10] symmetric tilt boundary of Mo (bcc)", "series": ["Guests at the Σ11 (332)[1-10] symmetric tilt boundary of Mo (bcc), in which the guest changes", "Re at the grain boundaries of Mo (bcc), in which the boundary changes", "Re at the Σ11 (332)[1-10] symmetric tilt boundary of bcc metals, in which the host changes"], "method": "Plane-wave PAW r²SCAN, at a cutoff of 450 eV, with no spin–orbit coupling, zero-point energy or entropy. The periodic cell has 152 sites and one guest for every 0.93 nm² of the boundary, 10.3 Å from its images. Its size is fixed, and its second boundary, whose atoms are held, is 13.0 Å away. The learned potential PET-MAD proposed forms at the boundary from 21 starts. r²SCAN relaxed 6 of those forms, mostly the likeliest to be lowest. The perfect crystal, in a cell of 128 sites, was searched likewise. The starts had the guest both on sites and in holes, and an atom that it replaces goes to the perfect crystal. A guest beside a vacancy wasn't tried, and a large one may lie lower there. Relaxations ran to 0.015 eV/Å, looser than the program's default, on 4 k-points with a Gaussian smearing of 0.25 eV. Each energy is a single point on 24 k-points, at a smearing of 0.15 eV, with a search for lower electronic states, extrapolated to no smearing. In those the program solves a few k-points and interpolates to the rest, which isn't its default, and the search's trials take a coarser mesh. The other cells' meshes are about as dense. The other methods are such single points on r²SCAN's lowest structures, scaled to their own volume of Mo: PBEsol (330 eV, lengths × 0.9932) and RPBE (330 eV, lengths × 1.008). Neighbours are an element's atoms up to 1.25 times as far as its nearest. A segregation energy is a form's energy less that of the guest's lowest form in the perfect crystal, so a negative one means that the boundary binds it. Whether the guest would dissolve or precipitate isn't tested.", "known_errors": "In our tests on 14 cases in metals, twice the area moved the lowest segregation energy by 0.04 eV on average (6% of the mean size, and at most 0.20 eV), and the change in the work of separation by 0.05 eV on average (5% of the mean size, and at most 0.39 eV). Harder searches on other potentials found a form over 0.05 eV lower, in the bulk or at the boundary, in none of 40 random cases, and on the faces in 1 of 40.", "lab_check": "This sort missed its lab check, of segregation energies in metals. Differences between guests' enthalpies in one metal were off by 0.43 eV, or 139% of their measured size. The median of three of our higher-energy boundaries stood for a polycrystal. Ours is the lowest site's energy at 0 K, while a measurement is made hot, and averages over many sites.", "clean_boundary": {"method": "r²SCAN", "crystal": "bcc", "sigma": 11, "disorientation_deg": 50.48, "energy_J_m2": 1.934, "excess_volume_A": 0.22, "work_of_separation_J_m2": 4.58, "roomiest_hole_radius_A": 2.0, "roomiest_hole_radius_in_the_bulk_A": 1.76, "repeat_in_coincidence_cells": 1, "found_by": "A search of 5,443 trials on interatomic potentials, ranked by the learned PET-MAD, varied the grains' slide, the boundary's number of atoms and its repeat, at the crystal's composition. r²SCAN relaxed the lowest candidates, and this is the lowest of those that ended soundly, or the simplest that ties with it. Another form lies within 3% of its energy."}, "in_the_perfect_crystal": [{"form": "in place of Mo", "r²SCAN": {"site_without_the_guest": {"neighbours": "14 Mo at a mean 2.91 Å", "Voronoi_volume_A3": 15.6}, "guest_to_neighbours_A": {"Mo": [2.72, 2.72, 2.72, 2.73, 2.73, 2.73, 2.73, 2.73, 3.14, 3.14, 3.14, 3.14, 3.14, 3.14]}, "guest_Voronoi_volume_A3": 15.6, "largest_move_of_the_host_A": 0.01, "guest_Bader_charge_e": -0.83}}], "at_the_boundary": [{"form": "in place of Mo, 0.7 Å from the plane", "such_places_per_nm2": 8.59, "r²SCAN": {"site_without_the_guest": {"neighbours": "12 Mo at a mean 2.84 Å", "Voronoi_volume_A3": 15.6}, "guest_to_neighbours_A": {"Mo": [2.53, 2.55, 2.64, 2.64, 2.65, 2.88, 2.94, 2.98, 2.98, 2.99, 2.99, 3.11]}, "guest_Voronoi_volume_A3": 15.4, "largest_move_of_the_host_A": 0.05, "guest_Bader_charge_e": -0.84, "segregation_energy_eV": -0.51}}, {"form": "in place of Mo, 1.9 Å from the plane", "such_places_per_nm2": 8.59, "r²SCAN": {"site_without_the_guest": {"neighbours": "12 Mo at a mean 2.83 Å", "Voronoi_volume_A3": 15.5}, "guest_to_neighbours_A": {"Mo": [2.54, 2.65, 2.65, 2.68, 2.69, 2.69, 2.81, 2.81, 3.05, 3.05, 3.09, 3.14]}, "guest_Voronoi_volume_A3": 15.3, "largest_move_of_the_host_A": 0.05, "guest_Bader_charge_e": -0.84, "segregation_energy_eV": -0.26}}, {"form": "in place of Mo, 2.5 Å from the plane", "such_places_per_nm2": 8.59, "r²SCAN": {"site_without_the_guest": {"neighbours": "13 Mo at a mean 2.91 Å", "Voronoi_volume_A3": 16.5}, "guest_to_neighbours_A": {"Mo": [2.68, 2.71, 2.71, 2.72, 2.73, 2.73, 2.78, 3.0, 3.0, 3.11, 3.14, 3.14, 3.24]}, "guest_Voronoi_volume_A3": 16.3, "largest_move_of_the_host_A": 0.04, "guest_Bader_charge_e": -0.74, "segregation_energy_eV": -0.13}}, {"form": "in place of Mo, 3.8 Å from the plane", "such_places_per_nm2": 8.59, "r²SCAN": {"site_without_the_guest": {"neighbours": "14 Mo at a mean 2.91 Å", "Voronoi_volume_A3": 15.8}, "guest_to_neighbours_A": {"Mo": [2.7, 2.71, 2.72, 2.73, 2.74, 2.74, 2.74, 2.85, 3.07, 3.07, 3.13, 3.15, 3.15, 3.15]}, "guest_Voronoi_volume_A3": 15.7, "largest_move_of_the_host_A": 0.02, "guest_Bader_charge_e": -0.82, "segregation_energy_eV": -0.07}}, {"form": "in place of Mo, 3.1 Å from the plane (the tightest site)", "such_places_per_nm2": 8.59, "r²SCAN": {"site_without_the_guest": {"neighbours": "12 Mo at a mean 2.85 Å", "Voronoi_volume_A3": 15.3}, "guest_to_neighbours_A": {"Mo": [2.56, 2.68, 2.7, 2.7, 2.7, 2.72, 2.74, 2.74, 3.12, 3.13, 3.13, 3.14]}, "guest_Voronoi_volume_A3": 15.2, "largest_move_of_the_host_A": 0.01, "guest_Bader_charge_e": -0.76, "segregation_energy_eV": -0.04}}, {"form": "in place of Mo, 1.0 Å from the plane (the roomiest site)", "such_places_per_nm2": 8.59, "r²SCAN": {"site_without_the_guest": {"neighbours": "13 Mo at a mean 2.99 Å", "Voronoi_volume_A3": 17.8}, "guest_to_neighbours_A": {"Mo": [2.65, 2.66, 2.75, 2.76, 2.76, 2.77, 3.0, 3.01, 3.17, 3.2, 3.2, 3.22]}, "guest_Voronoi_volume_A3": 17.4, "largest_move_of_the_host_A": 0.05, "guest_Bader_charge_e": -0.69, "segregation_energy_eV": 0.02}}], "lowest_form": {"segregation_energy_eV": {"r²SCAN": -0.51, "PBEsol": -0.48, "RPBE": -0.48}, "agreement": "The methods agree on the sign. In r²SCAN, PBEsol and RPBE the boundary binds the guest. They span 0.03 eV, or 6% of the largest."}, "cohesion": {"method": "The cell is parted at the weakest cut that was found for the clean boundary (others may be as weak) by 13 Å of vacuum, with a dipole correction, and relaxed. The change in the work of separation is the guest's energy on the faces less that in its lowest form at the boundary (Rice and Wang's measure), so a positive one strengthens it and a negative one embrittles it. This is ideal brittle parting, with no plasticity, and it matters only as far as the guest gathers there. r²SCAN relaxed 4 of the potential's forms on the faces. Some places that would also draw an added Mo atom out of the perfect crystal aren't counted for an added guest.", "lab_check": "This sort passed its lab check, of the sign of a guest's effect on cohesion in metals. Most of those measurements are loose, and the size of the change is unchecked.", "with_the_guest_in_its_lowest_form_on_or_just_under_either_face": {"form": "in place of Mo, 1.2 Å beneath the outermost plane of a face", "r²SCAN": {"site_without_the_guest": {"neighbours": "11 Mo at a mean 2.84 Å"}, "guest_to_neighbours_A": {"Mo": [2.6, 2.64, 2.65, 2.65, 2.72, 2.73, 2.73, 3.02, 3.07, 3.11, 3.11]}, "guest_Voronoi_volume_A3": 19.0, "largest_move_of_the_host_A": 0.07, "guest_Bader_charge_e": -0.77, "change_in_work_function_eV": 0.0, "segregation_energy_eV": -0.1}, "change_in_work_of_separation_eV_per_guest": {"r²SCAN": 0.41, "PBEsol": 0.4, "RPBE": 0.37}, "at_this_coverage": {"r²SCAN": {"J_m2": 0.07, "percent_of_the_clean_work": 1.5}}, "agreement": "The methods agree on the sign. In r²SCAN, PBEsol and RPBE it raises the work of separation of the boundary. They span 0.04 eV, or 10% of the largest."}, "with_the_guest_left_where_that_cut_finds_it": {"form": "in place of Mo, in the outermost plane of a face", "r²SCAN": {"site_without_the_guest": {"neighbours": "7 Mo at a mean 2.78 Å"}, "guest_to_neighbours_A": {"Mo": [2.4, 2.62, 2.62, 2.64, 2.95, 2.96, 2.99]}, "largest_move_of_the_host_A": 0.04, "guest_Bader_charge_e": -0.68, "change_in_work_function_eV": 0.11, "segregation_energy_eV": 0.23}, "change_in_work_of_separation_eV_per_guest": {"r²SCAN": 0.74, "PBEsol": 0.69, "RPBE": 0.65}, "at_this_coverage": {"r²SCAN": {"J_m2": 0.13, "percent_of_the_clean_work": 2.8}}, "agreement": "The methods agree on the sign. In r²SCAN, PBEsol and RPBE it raises the work of this parting, which isn't the easiest. They span 0.09 eV, or 12% of the largest."}}, "structure": {"about": "The lowest form at the boundary, relaxed in r²SCAN, in Å, from the guest outwards. The boundary is normal to z.", "cell": [[8.912, 5.225, 0.0], [-8.912, 5.225, 0.0], [0.0, 0.0, 25.967]], "atoms": "Re 0.00 0.00 0.00; Mo -0.01 0.29 2.52; Mo 0.00 0.53 -2.49; Mo 2.21 1.41 -0.26; Mo -2.21 1.41 -0.26; Mo 0.00 -2.35 -1.21; Mo -0.01 -2.56 1.31; Mo -0.01 2.64 1.31; Mo 2.21 -1.15 1.63; Mo -2.22 -0.91 -1.78; Mo 2.22 -0.91 -1.78; Mo -2.23 -1.15 1.63; Mo 0.00 2.86 -1.21; Mo 2.22 1.71 3.12; Mo -2.23 1.72 3.12; Mo 0.00 -1.86 -3.83; Mo -2.23 1.93 -3.12; Mo 2.23 1.93 -3.12; Mo -0.01 -2.06 3.81; Mo -2.22 -3.80 -0.29; Mo 2.22 -3.80 -0.29; Mo 4.45 0.02 0.01; Mo -4.46 0.02 0.01; Mo -0.01 3.16 3.81; Mo 2.22 -0.66 4.45; Mo 2.23 -0.43 -4.47; Mo -2.23 -0.43 -4.47; Mo -2.23 -0.66 4.45; Mo -2.22 -3.29 -3.12; Mo 2.23 -3.29 -3.12; Mo 0.00 3.37 -3.83; Mo 4.45 0.29 2.53; Mo -4.45 0.53 -2.48; Mo 4.46 0.53 -2.48; Mo -4.46 0.29 2.53; Mo -4.45 -2.35 -1.21; Mo 4.45 -2.35 -1.21; Mo 2.22 -3.51 3.11; Mo -2.23 -3.51 3.11; Mo 0.00 -5.21 0.01; Mo -0.01 0.78 5.16; Mo 0.00 1.00 -5.16; Mo 4.45 -2.58 1.31; Mo -4.46 -2.58 1.31; Mo 0.00 -4.71 -2.49; Mo -0.01 -4.94 2.53; Mo -4.45 -1.86 -3.82; Mo 4.45 -1.85 -3.82; Mo 4.45 -2.06 3.81; Mo -4.46 -2.06 3.81; Mo 2.22 2.20 5.81; Mo -2.24 2.20 5.81; Mo 0.00 -1.37 -6.50; Mo 0.00 -4.23 -5.16; Mo -0.01 -1.60 6.48; Mo 2.23 2.42 -5.82; Mo -2.23 2.42 -5.83; Mo -0.01 -4.45 5.16; Mo 2.23 -2.80 -5.82; Mo -2.23 -2.80 -5.82; Mo 4.45 0.77 5.16; Mo -4.46 0.77 5.16; Mo -4.46 1.00 -5.15; Mo 4.46 1.00 -5.15; Mo 2.22 -3.03 5.81; Mo -2.23 -3.03 5.81; Mo 6.67 -1.17 1.64; Mo -6.68 -0.92 -1.78; Mo 6.69 -0.92 -1.78; Mo -6.69 -1.17 1.64; Mo -0.01 3.63 6.48; Mo 2.22 -0.18 7.16; Mo -2.24 -0.18 7.16; Mo 2.23 0.06 -7.18; Mo -2.23 0.06 -7.18; Mo 0.00 3.85 -6.50; Mo -0.01 1.25 7.83; Mo 0.00 1.48 -7.82; Mo 4.45 -1.37 -6.50; Mo -4.46 -1.37 -6.50; Mo 4.45 -1.60 6.48; Mo -4.46 -1.60 6.48; Mo 6.68 -0.66 4.45; Mo 6.68 -0.44 -4.47; Mo -6.68 -0.44 -4.47; Mo -6.69 -0.66 4.45; Mo 0.00 -3.74 -7.82; Mo -0.01 -3.97 7.83; Mo 4.45 1.25 7.83; Mo -4.46 1.25 7.83; Mo 2.22 -2.31 -8.53; Mo -2.23 -2.31 -8.53; Mo 4.45 1.48 -7.82; Mo -4.46 1.48 -7.82; Mo 2.22 -2.55 8.51; Mo -2.23 -2.55 8.51; Mo 2.22 2.68 8.51; Mo -2.23 2.68 8.51; Mo 0.00 -0.90 -9.17; Mo -0.01 -1.12 9.15; Mo 2.22 2.91 -8.53; Mo -2.23 2.91 -8.53; Mo 6.68 -0.17 7.16; Mo -6.69 -0.17 7.16; Mo 6.68 0.06 -7.18; Mo -6.68 0.06 -7.18; Mo -0.01 4.10 9.15; Mo 2.22 0.31 9.86; Mo -2.23 0.31 9.86; Mo 2.22 0.54 -9.86; Mo -2.23 0.54 -9.86; Mo 0.00 4.32 -9.17; Mo 4.45 -0.90 -9.17; Mo -4.46 -0.90 -9.17; Mo 4.45 -1.13 9.16; Mo -4.46 -1.13 9.16; Mo -0.01 1.97 -10.45; Mo -0.01 1.71 10.50; Mo 0.00 -3.25 -10.45; Mo -0.01 -3.51 10.50; Mo 4.45 1.97 -10.45; Mo 4.45 1.71 10.50; Mo -4.46 1.97 -10.45; Mo -4.46 1.71 10.50; Mo 2.22 -2.07 11.19; Mo -2.23 -2.07 11.19; Mo -0.01 -0.39 -11.66; Mo 2.22 -1.80 -11.36; Mo -2.23 -1.80 -11.36; Mo -0.01 -0.64 11.78; Mo 2.22 3.16 11.19; Mo -2.23 3.16 11.19; Mo 6.68 0.31 9.86; Mo -6.69 0.31 9.86; Mo 6.68 0.54 -9.86; Mo -6.69 0.54 -9.86; Mo 2.22 3.42 -11.36; Mo -2.23 3.42 -11.36; Mo 4.45 -0.39 -11.66; Mo -4.46 -0.39 -11.66; Mo 4.45 -0.64 11.78; Mo -4.46 -0.64 11.78; Mo 0.00 4.84 -11.66; Mo 0.00 4.59 11.78; Mo 2.22 0.81 12.69; Mo -2.23 0.81 12.69; Mo -0.01 2.22 -12.97; Mo 0.00 -3.00 -12.97; Mo 4.45 2.22 -12.97; Mo -4.46 2.22 -12.97; Mo 6.68 0.81 12.69; Mo -6.69 0.81 12.69"}, "run_times": ["relaxations with the learned potential PET-MAD, which propose the guest's sites, 3 runs (128 to 152 atoms): 66 to 162 s each on 16 vCPUs (AMD EPYC, Intel Xeon).", "r²SCAN relaxation, 12 runs (128 to 152 atoms): 177 to 2,795 s each on 8 vCPUs (AMD EPYC, Intel Xeon).", "r²SCAN single point, with a search for lower electronic states, in the DFT code, 2 runs (128 to 152 atoms): 340 to 1,422 s each on 16 vCPUs (AMD EPYC).", "r²SCAN single point, with a search for lower electronic states, in the DFT code, 2 runs (128 to 152 atoms): 40 to 59 s each on one H200.", "PBEsol stresses of the perfect crystal, for its lattice, in the DFT code (1 atoms): 5 s on 16 vCPUs (AMD EPYC).", "PBEsol single point, with a search for lower electronic states, in the DFT code, 4 runs (128 to 152 atoms): 22 to 34 s each on one H100.", "PBEsol single point, with a search for lower electronic states, in the DFT code, 3 runs (128 to 152 atoms): 20 to 26 s each on one H200.", "RPBE stresses of the perfect crystal, for its lattice, in the DFT code (1 atoms): 4 s on 16 vCPUs (AMD EPYC).", "RPBE single point, with a search for lower electronic states, in the DFT code, 3 runs (128 to 152 atoms): 21 to 28 s each on one H200.", "RPBE single point, with a search for lower electronic states, in the DFT code, 4 runs (128 to 152 atoms): 17 to 36 s each on one H100.", "r²SCAN single point, with a search for lower electronic states, in the DFT code, 9 runs (152 atoms): 39 to 82 s each on one H100.", "r²SCAN relaxation (152 atoms): 21 s on one H200.", "r²SCAN relaxation, 5 runs (152 atoms): 17 to 21 s each on one H100."]}